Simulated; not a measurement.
{"property": "segregation of a dopant, solute or vacancy to a planar fault", "host": "Nb", "host_structure": "bcc", "fault": "coherent twin boundary on (1 1 2)", "guest": "interstitial He", "series": ["Interstitials at the coherent twin boundary on (1 1 2) in bcc Nb"], "definition": "A segregation energy is that of the cell with the guest at a site, less that with it at the reference, 7.4 Å from the fault's middle. A negative one means that the fault binds the guest. The crystal is mirrored across the boundary. As the clean fault relaxed, its two sides moved 0.5 Å sideways from the ideal structure's.", "method": "r²SCAN, with plane waves and PAW, in a fixed periodic cell of 156 sites, in which the faults lie 18 Å apart and the guest 9.3 Å from its images. The learned potential PET-MAD, which knows no charge, relaxed 18 starts, in the empty spheres near the fault and far from it. r²SCAN relaxed every atom from 5 starts, among them the potential's lowest forms, keeping each start's symmetry, with each grain's centre held sideways. The plane waves faded out smoothly about a cutoff of 330 eV, with Gaussian smearing of 0.2 eV, and energies are taken to zero width. It was relaxed on 4×4×1 k-points, and its energy is on 7×6×2 (generalised). The DFT code's search for lower electronic states ran on each final structure, on the coarser mesh, and included magnetic ones. PBEsol and RPBE repeated the main sites as single points on r²SCAN's structures, at 300 and 300 eV. The structures were scaled by 0.991 for PBEsol and 1.008 for RPBE, which brings the pure host to that functional's own volume. There is no spin–orbit coupling, and no vibration or temperature. Neighbours are listed out to 3.49 Å, or to 1.22 times the nearest one's distance if that is more.", "known_errors": "These segregation energies haven't been checked against measurements. Wider or longer cells, or denser k-meshes, moved the energies of ten substitutional solutes in nonmagnetic elemental metals by 0.005 eV (5%) on average, and at most by 0.02. Larger cells weren't tried in compounds. A search with three times the starts and no symmetry changed one of 13 cases drawn at random, none of them an interstitial, by over 0.01 eV. That was Ni in TiN, by 0.06, which can leave its site in several directions. A metal's expansion is an estimate, corrected by the finer mesh's stress and a guessed stiffness, and can differ by 0.05 Å from its relaxed structure's.", "doubts": ["This cell is narrow for an interstitial's strain in a bcc metal, and no wider one was tried."], "segregation_energy_on_the_lowest_site_found_in_the_fault's_own_layers_eV": {"r2SCAN": 0.077, "PBEsol": 0.059, "RPBE": 0.038}, "agreement": "The methods agree on the sign. They span 0.039, or 67% of their mean size.", "lowest_site_near_the_fault": {"height_ang": -4.76, "segregation_energy_eV": {"r2SCAN": 0.071, "PBEsol": 0.063, "RPBE": 0.067}}, "sites": [{"height_ang": -0.66, "segregation_energy_eV": {"r2SCAN": 0.077, "PBEsol": 0.059, "RPBE": 0.038}, "r2SCAN": {"neighbours_ang": "1 Nb at 1.987, 1 Nb at 2.002, 1 Nb at 2.064, 1 Nb at 2.077, 1 Nb at 2.991, 1 Nb at 3.036, 1 Nb at 3.127, 1 Nb at 3.364, 1 Nb at 3.390", "bader_charge_e": -0.2, "segregation_on_the_coarser_mesh_eV": 0.088}}, {"height_ang": -0.97, "segregation_energy_eV": {"r2SCAN": 0.165}, "r2SCAN": {"neighbours_ang": "2 Nb at 2.025, 1 Nb at 2.046, 1 Nb at 2.095, 1 Nb at 2.745, 1 Nb at 2.939, 1 Nb at 2.982, 1 Nb at 3.096", "bader_charge_e": -0.2, "segregation_on_the_coarser_mesh_eV": 0.176}}, {"height_ang": -1.68, "segregation_energy_eV": {"r2SCAN": 0.099}, "r2SCAN": {"neighbours_ang": "1 Nb at 1.991, 1 Nb at 1.997, 1 Nb at 2.034, 1 Nb at 2.099, 1 Nb at 2.917, 1 Nb at 2.999, 1 Nb at 3.024, 1 Nb at 3.154", "bader_charge_e": -0.2, "segregation_on_the_coarser_mesh_eV": 0.107}}, {"height_ang": -4.76, "segregation_energy_eV": {"r2SCAN": 0.071, "PBEsol": 0.063, "RPBE": 0.067}, "r2SCAN": {"neighbours_ang": "1 Nb at 2.007, 2 Nb at 2.013, 1 Nb at 2.019, 1 Nb at 3.009, 1 Nb at 3.014, 1 Nb at 3.029, 1 Nb at 3.040", "bader_charge_e": -0.21, "segregation_on_the_coarser_mesh_eV": 0.072}}, {"height_ang": -7.43, "role": "the reference", "stands_at_eV": 0.0, "r2SCAN": {"neighbours_ang": "2 Nb at 2.016, 2 Nb at 2.022, 1 Nb at 3.009, 1 Nb at 3.020, 1 Nb at 3.031, 1 Nb at 3.036", "bader_charge_e": -0.2}}], "relaxation_volume_at_the_reference_from_the_cell's_pressure_r2SCAN_ang3": 6.4, "clean_fault_r2SCAN": {"energy_mJ_per_m2": 239, "expansion_along_the_normal_ang": 0.03, "volume_for_each_site_ang3": 18.06}, "perfect_crystal_r2SCAN": {"space_group": "Im-3m (229)", "unstrained_cell_to_which_the_indices_refer": {"a_ang": 3.304, "b_ang": 3.304, "c_ang": 3.304, "alpha": 90.0, "beta": 90.0, "gamma": 90.0}, "bulk_modulus_at_fixed_shape_and_sites_GPa": 174}, "structures_r2SCAN": {"about": "The atoms are those nearest the guest, in Å from it, with z along the fault's normal.", "cell_ang": [[0.0, -9.344, 0.0], [8.583, 4.672, 0.0], [0.0, 0.0, 35.13]], "at_a_height_of_-0.66_ang": ["He 0.000 0.000 0.000", "Nb -0.007 1.268 1.531", "Nb -1.568 -1.244 -0.051", "Nb 1.647 -1.245 -0.016", "Nb -0.582 1.291 -1.520", "Nb 2.324 1.207 -1.446", "Nb 0.416 -1.140 -2.783", "Nb 0.893 -1.155 2.765", "Nb -2.835 1.182 1.372", "Nb 2.883 1.173 1.343", "Nb -1.980 -1.145 2.753", "Nb 0.035 -3.469 1.344", "Nb -1.366 3.523 -0.015", "Nb -0.559 -3.463 -1.410", "Nb 1.467 3.532 -0.019", "Nb -2.467 -1.130 -2.741", "Nb -3.401 1.195 -1.423", "Nb -1.031 1.222 4.109", "Nb 3.261 -1.132 -2.766", "Nb 1.378 1.207 -4.111", "Nb 0.382 3.562 -2.761", "Nb -1.487 1.226 -4.124", "Nb 0.882 3.562 2.760", "Nb 1.846 1.200 4.074", "Nb -2.828 -3.490 1.345", "Nb 3.745 -1.143 2.740", "Nb -1.975 3.539 2.760", "Nb -3.430 -3.471 -1.421"], "at_the_reference": ["He 0.000 0.000 0.000", "Nb 0.497 1.267 1.487", "Nb 1.558 -1.281 -0.024", "Nb -1.565 -1.278 0.010", "Nb -0.518 1.268 -1.489", "Nb 2.398 1.174 -1.387", "Nb -2.416 1.173 1.382", "Nb 0.473 -1.188 -2.748", "Nb -0.498 -1.185 2.750", "Nb 3.317 1.160 1.362", "Nb -3.335 1.161 -1.366", "Nb 1.437 3.505 0.010", "Nb 2.376 -1.173 2.717", "Nb -1.451 3.506 -0.016", "Nb 0.480 -3.513 1.358", "Nb -0.503 -3.514 -1.357", "Nb -2.404 -1.170 -2.706", "Nb 3.323 -1.173 -2.733", "Nb 1.400 1.185 4.090", "Nb -3.350 -1.174 2.737", "Nb 1.426 1.173 -4.087", "Nb 0.448 3.532 -2.731", "Nb -2.424 -3.529 1.360", "Nb -0.482 3.530 2.740", "Nb -1.471 1.174 4.083", "Nb -1.444 1.186 -4.098", "Nb -3.368 -3.509 -1.366", "Nb 2.385 3.516 2.742"]}, "run_times": ["r²SCAN relaxation of the perfect crystal, in the DFT code (1 atoms): 10 s on 8 vCPUs (AMD EPYC).", "a search of a boundary's structures on the learned potential PET-MAD (26 atoms): 52 s on 16 vCPUs (AMD EPYC).", "r²SCAN relaxation of a fault, with single points of it and of the perfect crystal, in the DFT code (26 atoms): 2,596 s on 16 vCPUs (Intel Xeon).", "a search of a guest's sites and forms on the learned potential PET-MAD (156 atoms): 28 s on 16 vCPUs (AMD EPYC).", "r²SCAN runs of the wide cell without a guest, in the DFT code, 2 runs (156 atoms): 155 to 1,792 s each on 16 vCPUs (AMD EPYC, AMD EPYC 9755).", "r²SCAN relaxation and single point of a guest at one site, in the DFT code, 5 runs (157 atoms): 73 to 85 s each on one H100.", "PBEsol search for the perfect crystal's volume, in the DFT code (1 atoms): 4 s on 8 vCPUs (AMD EPYC).", "PBEsol single points on r²SCAN's structures, in the DFT code, 3 runs (157 atoms): 29 to 33 s each on one H100.", "RPBE search for the perfect crystal's volume, in the DFT code (1 atoms): 4 s on 8 vCPUs (AMD EPYC).", "RPBE single points on r²SCAN's structures, in the DFT code, 3 runs (157 atoms): 29 to 31 s each on one H100."]}